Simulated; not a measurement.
{"formula": "BaRhAl9", "space_group": "P6_3/mmc", "property": "plasma frequency and Fermi velocity", "method": {"name": "r²SCAN", "program": "The DFT code and BoltzTraP2 26.3.1", "known_error": "In our tests on 28 metals, its plasma frequencies missed the measured ones by 13% in the median and were mostly too high, most of all in the magnets Fe and FeSn, at 1.7 and 2.6 times the measured."}, "notes": ["BoltzTraP2 interpolated the bands from 297 irreducible k-points. The sums over the Fermi surface are at 300 K, without spin–orbit coupling. The plasma frequency is Drude's, unscreened. All electrons are taken to have one mean free path λ, which isn't calculated. Correlations that make electrons heavier are left out."], "values": {"plasma_frequency_eV": 3.58, "rms_fermi_velocity_1e5_m_per_s": 4.8, "resistivity_times_mean_free_path_1e-16_ohm_m2": 21.0, "lowest_plasma_frequency_eV": 3.58, "highest_plasma_frequency_eV": 3.6, "resistivity_times_mean_free_path_along_best_axis_1e-16_ohm_m2": 20.6, "resistivity_times_mean_free_path_along_worst_axis_1e-16_ohm_m2": 21.9}, "structure": {"cell": {"a": 7.582, "c": 8.356}, "sites": [["Ba", "2b", 0, 0, 0.25], ["Rh", "2c", "1/3", "2/3", 0.25], ["Al", "6h", 0.5259, 0.0518, 0.25], ["Al", "12k", 0.2107, 0.4214, 0.0118]], "relaxed_in": "r²SCAN", "starting_structure": "a guess, made by putting other elements into another crystal's structure, and relaxing or resizing it with learned potentials"}, "ground_state": {"method": "r²SCAN", "program": "dft", "energy_above_hull_meV_per_atom": 6, "magnetic_order": "none"}, "notes_on_the_results": {"notes": ["The plasma frequency is 3.58 eV in the ab plane and 3.60 along c, with a root mean square of 3.58. On their own k-mesh, these sums have 0.40 states per eV and atom at the Fermi level.", "The resistivity times λ is 20.6 × 10⁻¹⁶ Ω m² in the ab plane and 21.9 along c, with a harmonic mean of 21.0."]}, "run_times": {"this_property": ["r²SCAN single point with band energies, 7 runs (22 atoms, 135 k-points): from 12 s (bands at 28 k-points) to 27 s (bands at 320 k-points) on 16 vCPUs (AMD EPYC), summing to 2.2 min.", "BoltzTraP2, band interpolation and Boltzmann transport, 4 runs (22 atoms, 10 bands): from 6 s (28 irreducible k-points) to 7 s (297 irreducible k-points) on 4 vCPUs (Intel Xeon), summing to 25 s.", "Together these used 36 vCPU-minutes."]}}